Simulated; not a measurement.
{"subject": "Diffusion of the Si vacancy along the coincidence interface of tetragonal MoSi2(110) with Ru(0001)", "series": ["Vacancies, alone or with a guest, diffusing along the coincidence interface of tetragonal MoSi2(110) with Ru(0001), in which the moving element changes", "Diffusion of the Si vacancy along interfaces of MoSi2 (C11b), in which the liner or cap changes"], "method": "Plane-wave PAW r²SCAN in our DFT code, at a cutoff of 450 eV, with no spin–orbit coupling, zero-point energy, tunnelling or entropy. The periodic cell has 202 sites and one defect, 11.9 Å from its images. Its size is fixed, as are the atoms at its second interface, 13.5 Å away through the MoSi2 and 8.6 Å on the other side. The perfect crystal's cell has 81 sites, and meshes that are about as dense. The perfect crystal's lowest form was also relaxed in r²SCAN in a cell of 432 sites. That changes its lowest energy by -0.51 eV in r²SCAN, -0.42 eV in PBEsol and -0.42 eV in RPBE, and the segregation energies count from there. The perfect crystal's barriers are still the smaller cell's. A learned potential proposed the defect's forms and the hops between them, some of several atoms at once, from 4.5 Å into the MoSi2, where heights are negative, to 1.0 Å beyond the interface. An optimiser of ours then relaxed on r²SCAN's forces the forms that might be lowest, and the forms and saddles of the lowest routes, aiming at 0.03 eV/Å, on 4 k-points and with a Gaussian smearing of 0.25 eV. Those runs had no spin. Each relaxed hop was traced from end to end, in steps that move no atom by more than about 1 Å, so a short one may have no points but its ends and its top. No frequencies were calculated. Each energy is a single point on 21 k-points, with a search for lower electronic states, extrapolated from a smearing of 0.15 eV. There the program solves a few k-points and interpolates to the rest, and the search's trials take a coarser mesh. The other methods are such single points on r²SCAN's deciding structures, on 21 k-points, scaled to their own volume of MoSi2: PBEsol (360 eV, lengths × 0.9978) and RPBE (360 eV, lengths × 1.0101). Lengths, charges and moments are r²SCAN's. A route is a chain of hops that carries the defect on without end, at least partly along the named direction, and its migration barrier is its highest point over that defect's lowest form. Either element could hop into the vacancy, making antisites near it (up to three in the search's starts), so the defect is any such group that lacks one Si atom, and it travels whole. Routes that need a second vacancy are left out. The clean interface has the crystal's composition, and a strongly bound defect may mean that a real one doesn't. Each migration barrier counts from the lowest state in its own cell, so where the interface binds the mover it can have a higher one than the crystal and still carry more.", "known_errors": "In random cases without a gap, a second search, twice as hard and on another potential, changed the easiest direction's value by 0.03 eV on average (2% of the mean value), and by over 0.1 eV in 4 of 32, and the other direction's by 0.02 eV on average (1% of the mean value), and by over 0.1 eV in 3 of 32. In tests, mostly of metals' grain boundaries, a new search in a cell of about twice the area changed the easiest direction's value by 0.15 eV on average (8% of the mean value), and by over 0.1 eV in 7 of 12, and the other direction's by 0.13 eV on average (6% of the mean value), and by over 0.1 eV in 3 of 11. One ordered boundary or interface at 0 K isn't a real one, which is more disordered and has many routes. In MoSi2 and WSi2 a defect's energy can converge slowly with the cell's size. So a weak binding's sign may differ at a lower coverage. ", "lab_check": "This sort missed its lab check, of activation energies along wires' interfaces. Differences between liners or caps were off by 0.39 eV, or 128% of their measured size. Real liners and caps are often amorphous, and ours are crystals.", "clean_interface": {"method": "r²SCAN", "surface_cells_of_wire_and_partner": [7, 19], "angle_between_their_shortest_lattice_vectors_deg": 4.2, "wire_strain_percent": 0, "partner_principal_strains_percent": [1.6, 1.3], "wire_thickness_A": 13.5, "partner_thickness_A": 8.6, "wire_atoms_in_a_full_layer": 21, "wire_atoms_added_at_the_interface": 0, "wires_outer_layers": [{"atoms": 21, "spacing_from_the_partners_first_layer_A": 2.22}], "pairs_across_the_interface": {"Mo-Ru": {"shortest_A": 2.49, "within_3.6_A": {"pairs_per_nm2": 21.8, "mean_A": 2.98}}, "Si-Ru": {"shortest_A": 2.32, "within_3.08_A": {"pairs_per_nm2": 26.6, "mean_A": 2.64}}}, "work_of_separation_J_m2": 4.24, "work_of_parting_one_layer_within_the_wire_J_m2": 3.73, "found_by": "learned potentials' searches over translations and the number of the wire's formula units, with the lowest forms relaxed in r²SCAN. The orientation and termination were chosen, and the interface was kept sharp."}, "in_the_perfect_crystal": [{"defect": "the Si vacancy", "searched": {"PET-MAD": {"starts": 283, "forms": 243, "paths": 24}, "r²SCAN": {"forms": 8, "paths": 1}}, "forms": [{"form": "A", "emptiest_Si_site_before_it_was_emptied": {"neighbours_A": {"Si": [2.58, 2.63, 2.63, 2.63, 2.63, 3.2, 3.2, 3.2, 3.2], "Mo": [2.6, 2.6, 2.6, 2.6, 2.62]}, "next_atom_beyond_those_A": 4.11, "Voronoi_volume_A3": 13.4}, "nearest_atom_to_that_site_now_A": 2.46, "over_the_lowest_form_eV": {"r²SCAN": 0.0}}, {"form": "B", "antisites": ["Mo on Si, 2.6 Å from the empty site"], "element_of_the_empty_site": "Mo", "emptiest_Mo_site_before_it_was_emptied": {"neighbours_A": {"Si": [2.6, 2.6, 2.6, 2.6, 2.6, 2.6, 2.6, 2.6, 2.62, 2.62], "Mo": [3.2, 3.2, 3.2, 3.2]}, "next_atom_beyond_those_A": 4.14, "Voronoi_volume_A3": 13.3}, "nearest_atom_to_that_site_now_A": 2.0, "over_the_lowest_form_eV": {"r²SCAN": 3.05}}, {"form": "C", "antisites": ["Si on Mo, 2.6 Å from the empty site"], "atoms_between_sites": ["Mo"], "element_of_the_empty_site": "Si", "emptiest_Si_site_before_it_was_emptied": {"neighbours_A": {"Si": [2.58, 2.63, 2.63, 2.63, 2.63, 3.2, 3.2, 3.2, 3.2], "Mo": [2.6, 2.6, 2.6, 2.6, 2.62]}, "next_atom_beyond_those_A": 4.11, "Voronoi_volume_A3": 13.4}, "nearest_atom_to_that_site_now_A": 1.92, "host_atoms_well_off_their_sites": 1, "over_the_lowest_form_eV": {"r²SCAN": 3.39}}, {"form": "D", "antisites": ["Si on Mo, 2.6 Å from the empty site"], "atoms_between_sites": ["Mo"], "element_of_the_empty_site": "Si", "emptiest_Si_site_before_it_was_emptied": {"neighbours_A": {"Si": [2.58, 2.63, 2.63, 2.63, 2.63, 3.2, 3.2, 3.2, 3.2], "Mo": [2.6, 2.6, 2.6, 2.6, 2.62]}, "next_atom_beyond_those_A": 4.11, "Voronoi_volume_A3": 13.4}, "nearest_atom_to_that_site_now_A": 1.8, "host_atoms_well_off_their_sites": 1, "over_the_lowest_form_eV": {"r²SCAN": 4.11}}, {"form": "E", "antisites": ["Si on Mo, 2.6 Å from the empty site"], "atoms_between_sites": ["Mo"], "element_of_the_empty_site": "Si", "emptiest_Si_site_before_it_was_emptied": {"neighbours_A": {"Si": [2.58, 2.63, 2.63, 2.63, 2.63, 3.2, 3.2, 3.2, 3.2], "Mo": [2.6, 2.6, 2.6, 2.6, 2.62]}, "next_atom_beyond_those_A": 4.11, "Voronoi_volume_A3": 13.4}, "nearest_atom_to_that_site_now_A": 1.94, "over_the_lowest_form_eV": {"r²SCAN": 4.12}}, {"form": "F", "antisites": ["Si on Mo, 2.6 Å from the empty site"], "atoms_between_sites": ["Mo"], "element_of_the_empty_site": "Si", "emptiest_Si_site_before_it_was_emptied": {"neighbours_A": {"Si": [2.58, 2.63, 2.63, 2.63, 2.63, 3.2, 3.2, 3.2, 3.2], "Mo": [2.6, 2.6, 2.6, 2.6, 2.62]}, "next_atom_beyond_those_A": 4.11, "Voronoi_volume_A3": 13.4}, "nearest_atom_to_that_site_now_A": 2.16, "over_the_lowest_form_eV": {"r²SCAN": 4.24}}, {"form": "G", "antisites": ["Mo on Si, 3.2 Å from the empty site", "Si on Mo, 2.6 Å from the empty site"], "element_of_the_empty_site": "Si", "emptiest_Si_site_before_it_was_emptied": {"neighbours_A": {"Si": [2.58, 2.63, 2.63, 2.63, 2.63, 3.2, 3.2, 3.2, 3.2], "Mo": [2.6, 2.6, 2.6, 2.6, 2.62]}, "next_atom_beyond_those_A": 4.11, "Voronoi_volume_A3": 13.4}, "nearest_atom_to_that_site_now_A": 2.5, "over_the_lowest_form_eV": {"r²SCAN": 4.43}}], "main_hops": [{"hop": 1, "between_forms": ["A", "A"], "atoms_that_move_A": [["Si", 2.36]], "Si_at_the_top": {"neighbours_A": {"Mo": [2.36, 2.36], "Si": [2.53, 2.53, 2.66, 2.66]}, "next_atom_beyond_those_A": 3.14, "Voronoi_volume_A3": 16.4, "Bader_charge_e": 0.08}, "top_over_its_two_ends_eV": {"r²SCAN": [0.58, 0.58]}, "top_over_the_lowest_form_eV": {"r²SCAN": 0.58}}], "lowest_route_in_any_direction": {"hops_in_a_repeat": 2, "repeat_A": 3.2, "highest_hop": 1, "migration_barrier_eV": {"r²SCAN": 0.58, "PBEsol": 0.59, "RPBE": 0.53}}}], "at_the_interface": [{"defect": "the Si vacancy", "searched": {"PET-MAD": {"starts": 810, "forms": 278, "paths": 144}, "r²SCAN": {"forms": 9, "paths": 6, "further_tops_looked_at": 6}}, "forms": [{"form": "A", "emptiest_Si_site_before_it_was_emptied": {"height_A": -1.3, "neighbours_A": {"Ru": [2.4], "Si": [2.49, 2.61, 2.62, 2.67, 3.07, 3.08], "Mo": [2.49, 2.56, 2.59, 2.62]}, "next_atom_beyond_those_A": 3.6, "Voronoi_volume_A3": 13.2}, "nearest_atom_to_that_site_now_A": 1.87, "over_the_lowest_form_eV": {"r²SCAN": 0.0}}, {"form": "B", "emptiest_Si_site_before_it_was_emptied": {"height_A": -1.2, "neighbours_A": {"Ru": [2.35], "Mo": [2.5, 2.54, 2.63, 2.68], "Si": [2.57, 2.58, 2.6, 2.65]}, "next_atom_beyond_those_A": 3.07, "Voronoi_volume_A3": 13.2}, "nearest_atom_to_that_site_now_A": 2.22, "over_the_lowest_form_eV": {"r²SCAN": 0.26}}, {"form": "C", "emptiest_Si_site_before_it_was_emptied": {"height_A": -1.21, "neighbours_A": {"Ru": [2.36], "Si": [2.54, 2.6, 2.65, 2.66], "Mo": [2.55, 2.58, 2.61, 2.67]}, "next_atom_beyond_those_A": 3.11, "Voronoi_volume_A3": 13.4}, "nearest_atom_to_that_site_now_A": 2.25, "over_the_lowest_form_eV": {"r²SCAN": 0.33}}, {"form": "D", "emptiest_Si_site_before_it_was_emptied": {"height_A": -1.01, "neighbours_A": {"Ru": [2.47, 2.61], "Si": [2.51, 2.57, 2.61, 2.72], "Mo": [2.57, 2.64, 2.67, 2.7]}, "next_atom_beyond_those_A": 3.04, "Voronoi_volume_A3": 13.3}, "nearest_atom_to_that_site_now_A": 2.26, "over_the_lowest_form_eV": {"r²SCAN": 0.35}}, {"form": "E", "emptiest_Si_site_before_it_was_emptied": {"height_A": -1.2, "neighbours_A": {"Ru": [2.32], "Mo": [2.5, 2.54, 2.61, 2.74], "Si": [2.56, 2.56, 2.63, 2.72]}, "next_atom_beyond_those_A": 3.05, "Voronoi_volume_A3": 13.3}, "nearest_atom_to_that_site_now_A": 2.22, "over_the_lowest_form_eV": {"r²SCAN": 0.38}}, {"form": "F", "emptiest_Si_site_before_it_was_emptied": {"height_A": -0.98, "neighbours_A": {"Ru": [2.43, 2.74, 2.98], "Si": [2.51, 2.56, 2.58, 2.76], "Mo": [2.59, 2.61, 2.67, 2.72]}, "next_atom_beyond_those_A": 3.31, "Voronoi_volume_A3": 13.4}, "nearest_atom_to_that_site_now_A": 2.28, "over_the_lowest_form_eV": {"r²SCAN": 0.4}}, {"form": "G", "emptiest_Si_site_before_it_was_emptied": {"height_A": -1.02, "neighbours_A": {"Ru": [2.45, 2.68], "Si": [2.53, 2.6, 2.67, 2.67], "Mo": [2.57, 2.64, 2.66, 2.7]}, "next_atom_beyond_those_A": 3.1, "Voronoi_volume_A3": 13.5}, "nearest_atom_to_that_site_now_A": 2.36, "over_the_lowest_form_eV": {"r²SCAN": 0.54}}, {"form": "H", "emptiest_Si_site_before_it_was_emptied": {"height_A": -0.98, "neighbours_A": {"Ru": [2.43, 2.75, 2.96], "Si": [2.53, 2.6, 2.65, 2.73], "Mo": [2.61, 2.63, 2.67, 2.74]}, "next_atom_beyond_those_A": 3.24, "Voronoi_volume_A3": 13.6}, "nearest_atom_to_that_site_now_A": 2.33, "over_the_lowest_form_eV": {"r²SCAN": 0.61}}], "main_hops": [{"hop": 1, "between_forms": ["B", "H"], "atoms_that_move_A": [["Si", 2.24]], "Si_at_the_top": {"height_A": -0.85, "neighbours_A": {"Ru": [2.34, 2.63, 2.68], "Mo": [2.38, 2.45, 2.58]}, "next_atom_beyond_those_A": 3.02, "Voronoi_volume_A3": 15.9, "Bader_charge_e": 0.17}, "top_over_its_two_ends_eV": {"r²SCAN": [0.44, 0.09]}, "top_over_the_lowest_form_eV": {"r²SCAN": 0.7}}, {"hop": 2, "between_forms": ["F", "D"], "atoms_that_move_A": [["Si", 2.03]], "Si_at_the_top": {"height_A": -0.81, "neighbours_A": {"Ru": [2.35, 2.54], "Mo": [2.4, 2.46, 2.62]}, "next_atom_beyond_those_A": 3.03, "Voronoi_volume_A3": 16.5, "Bader_charge_e": 0.14}, "top_over_its_two_ends_eV": {"r²SCAN": [0.39, 0.44]}, "top_over_the_lowest_form_eV": {"r²SCAN": 0.79}}, {"hop": 3, "between_forms": ["G", "A"], "atoms_that_move_A": [["Si", 2.41]], "Si_at_the_top": {"height_A": -1.06, "neighbours_A": {"Ru": [2.32], "Mo": [2.43, 2.45, 2.47]}, "next_atom_beyond_those_A": 2.97, "Voronoi_volume_A3": 16.1, "Bader_charge_e": 0.16}, "top_over_its_two_ends_eV": {"r²SCAN": [0.3, 0.84]}, "top_over_the_lowest_form_eV": {"r²SCAN": 0.84}}, {"hop": 4, "between_forms": ["H", "G"], "atoms_that_move_A": [["Si", 2.2]], "Si_at_the_top": {"height_A": -0.95, "neighbours_A": {"Mo": [2.38, 2.42], "Ru": [2.43, 2.67], "Si": [2.65, 2.73]}, "next_atom_beyond_those_A": 3.08, "Voronoi_volume_A3": 16.6, "Bader_charge_e": 0.2}, "top_over_its_two_ends_eV": {"r²SCAN": [0.44, 0.52]}, "top_over_the_lowest_form_eV": {"r²SCAN": 1.05}}], "lowest_route_along_[-111]": {"hops_in_a_repeat": 6, "repeat_A": {"[-111]": 11.28, "the normal to [-111]": 3.92}, "highest_hop": 4, "migration_barrier_eV": {"r²SCAN": 1.05, "PBEsol": 1.02, "RPBE": 0.94}}, "lowest_route_along_the_normal_to_[-111]": {"hops_in_a_repeat": 6, "repeat_A": {"[-111]": 11.28, "the normal to [-111]": 3.92}, "highest_hop": 4, "migration_barrier_eV": {"r²SCAN": 1.05, "PBEsol": 1.02, "RPBE": 0.94}}}], "result": {"in the perfect crystal": {"migration_barrier_eV": {"r²SCAN": 0.58, "PBEsol": 0.59, "RPBE": 0.53}}, "along [-111]": {"migration_barrier_eV": {"r²SCAN": 1.05, "PBEsol": 1.02, "RPBE": 0.94}}, "along the normal to [-111]": {"migration_barrier_eV": {"r²SCAN": 1.05, "PBEsol": 1.02, "RPBE": 0.94}}, "segregation_energy_eV_negative_if_bound": {"r²SCAN": -0.77, "PBEsol": -0.74, "RPBE": -0.71}, "easiest_top_over_the_lowest_state_in_the_perfect_crystal_eV": {"r²SCAN": 0.28, "PBEsol": 0.27, "RPBE": 0.23}, "easiest_direction_less_the_perfect_crystal_eV": {"r²SCAN": 0.47, "PBEsol": 0.43, "RPBE": 0.41}, "agreement": "The methods agree on the sign. In r²SCAN, PBEsol and RPBE the migration barrier is higher along the interface. They span 0.06 eV, or 13% of the largest.", "with_the_segregation_energy_counted": {"about": "That difference plus the segregation energy is the change in the activation energy of the flux that this defect carries, while it's dilute and in equilibrium with the perfect crystal. A strongly bound one soon fills its sites, and then gains less. Another defect may carry more.", "easiest_direction_less_the_perfect_crystal_eV": {"r²SCAN": -0.3, "PBEsol": -0.31, "RPBE": -0.3}, "agreement": "The methods agree on the sign. In r²SCAN, PBEsol and RPBE that flux has a lower activation energy along the interface. They span 0.01 eV, or 3% of the largest."}, "second_code": "On the same structures and the relaxations' k-points, r²SCAN gives the easiest route a migration barrier of 1.03 eV in our DFT code and 1.03 eV in VASP, 0% apart.", "log10_rates": {"about": "The common logarithm of (kT/h) exp(−E/kT), per second, with that migration barrier as E. The prefactor is assumed, and entropies and correlation are left out, so it may be off by a few powers of ten. It's for a defect that is already there.", "at_100_C": {"easiest direction": {"r²SCAN": -1.3, "PBEsol": -0.9, "RPBE": 0.2, "spread": 1.5}, "perfect crystal": {"r²SCAN": 5.1, "PBEsol": 4.9, "RPBE": 5.7, "spread": 0.8}}, "at_400_C": {"easiest direction": {"r²SCAN": 5.3, "PBEsol": 5.5, "RPBE": 6.1, "spread": 0.8}, "perfect crystal": {"r²SCAN": 8.8, "PBEsol": 8.7, "RPBE": 9.2, "spread": 0.5}}}}, "structures": {"of": "the Si vacancy, at the interface, relaxed in r²SCAN", "cell_A": [[11.2827, 3.9183, 0.0], [2.2264, 11.755, 0.0], [-0.1415, 0.4858, 22.0889]], "interface_at_z_A": 11.04, "symbols": "Mo Mo Mo Mo Mo Mo Mo Ru Ru Ru Ru Ru Ru Ru Ru Ru Ru Ru Ru Ru Ru Ru Ru Ru Ru Ru Si Si Si Si Si Si Si Si Si Si Si Si Si Si Mo Mo Mo Mo Mo Mo Mo Mo Mo Mo Mo Mo Mo Mo Mo Mo Mo Mo Mo Mo Mo Mo Mo Mo Mo Mo Mo Mo Mo Mo Mo Mo Mo Mo Mo Ru Ru Ru Ru Ru Ru Ru Ru Ru Ru Ru Ru Ru Ru Ru Ru Ru Ru Ru Ru Ru Ru Ru Ru Ru Ru Ru Ru Ru Ru Ru Ru Ru Ru Ru Ru Ru Ru Ru Ru Ru Ru Ru Ru Ru Ru Ru Ru Ru Ru Ru Ru Ru Ru Ru Ru Ru Si Si Si Si Si Si Si Si Si Si Si Si Si Si Si Si Si Si Si Si Si Si Si Si Si Si Si Si Si Si Si Si Si Si Si Si Si Si Si Si Si Si Si Si Si Si Si Si Si Si Si Si Si Si Si Si Si Si Si Si Si Si Si Si Si Si Si Si Si", "lowest_form_A": [[2.5, 11.25, 20.72], [2.5, 3.48, 20.75], [7.04, 3.48, 20.78], [4.81, 7.43, 20.72], [9.29, 7.38, 20.77], [6.96, 11.34, 20.73], [11.53, 11.27, 20.73], [3.4, 9.28, 18.56], [11.99, 13.38, 18.61], [1.87, 7.05, 18.46], [3.05, 4.6, 18.41], [10.33, 11.2, 18.42], [11.6, 8.72, 18.48], [1.46, 2.29, 18.46], [7.72, 11.38, 18.33], [8.82, 8.96, 18.47], [10.04, 6.39, 18.44], [2.12, 11.88, 18.35], [6.13, 9.22, 18.63], [7.29, 6.72, 18.57], [8.41, 4.15, 18.4], [4.52, 6.76, 18.34], [5.79, 4.34, 18.43], [9.2, 13.72, 18.43], [4.15, 2.09, 18.53], [4.85, 11.59, 18.59], [4.72, 12.71, 20.68], [0.22, 2.16, 20.59], [4.75, 4.82, 20.56], [2.54, 6.05, 20.6], [9.34, 4.8, 20.55], [7.06, 5.98, 20.79], [7.12, 8.63, 20.69], [4.74, 10.0, 20.6], [11.5, 8.68, 20.88], [9.27, 10.03, 20.61], [9.26, 12.56, 20.56], [4.84, 2.19, 20.78], [2.46, 8.65, 20.67], [11.45, 14.01, 20.78], [3.77, 8.85, 0.87], [6.0, 12.78, 0.88], [10.53, 12.75, 0.88], [6.03, 4.94, 0.89], [10.56, 4.93, 0.89], [8.28, 8.87, 0.88], [1.53, 4.94, 0.89], [4.9, 6.89, 3.15], [7.14, 10.81, 3.14], [11.66, 10.81, 3.15], [7.17, 2.97, 3.15], [2.63, 10.81, 3.14], [9.41, 6.9, 3.16], [2.65, 2.97, 3.15], [6.04, 4.92, 5.4], [8.27, 8.84, 5.41], [1.51, 4.93, 5.4], [10.52, 12.77, 5.4], [3.76, 8.86, 5.4], [10.55, 4.93, 5.41], [6.01, 12.76, 5.41], [7.16, 2.99, 7.67], [9.42, 6.86, 7.68], [2.64, 2.97, 7.67], [11.66, 10.8, 7.65], [4.86, 6.87, 7.62], [2.63, 10.8, 7.67], [7.13, 10.81, 7.68], [10.52, 12.76, 9.85], [10.6, 4.9, 9.91], [6.0, 12.83, 9.92], [1.48, 4.89, 9.91], [6.02, 4.92, 9.9], [3.73, 8.86, 9.89], [8.33, 8.86, 9.89], [2.13, 10.25, 12.11], [10.59, 14.3, 12.19], [11.78, 11.92, 12.18], [1.77, 5.58, 12.28], [9.15, 12.1, 12.22], [10.28, 9.54, 12.08], [11.44, 7.03, 11.99], [6.41, 12.21, 12.27], [7.53, 9.84, 12.19], [8.73, 7.32, 12.15], [9.85, 4.87, 12.29], [4.82, 10.04, 12.13], [6.0, 7.54, 11.62], [7.22, 5.07, 12.2], [3.27, 7.73, 12.21], [4.45, 5.29, 12.15], [5.59, 2.86, 12.04], [2.88, 3.06, 12.06], [3.66, 12.51, 12.03], [3.4, 9.34, 14.26], [11.96, 13.47, 14.26], [1.84, 7.1, 14.33], [3.01, 4.56, 14.26], [10.4, 11.14, 14.24], [11.58, 8.7, 14.23], [1.49, 2.32, 14.25], [7.66, 11.38, 14.33], [8.84, 8.91, 14.27], [10.06, 6.47, 14.25], [2.19, 11.8, 14.24], [6.09, 9.1, 14.23], [7.29, 6.69, 14.23], [8.46, 4.15, 14.34], [4.62, 6.86, 14.23], [5.78, 4.39, 14.27], [9.15, 13.7, 14.25], [4.21, 2.11, 14.24], [4.91, 11.61, 14.26], [2.08, 10.22, 16.38], [10.65, 14.3, 16.37], [11.79, 11.88, 16.34], [1.72, 5.49, 16.37], [9.11, 12.1, 16.28], [10.26, 9.59, 16.38], [11.47, 7.13, 16.37], [6.32, 12.28, 16.38], [7.5, 9.77, 16.36], [8.73, 7.34, 16.35], [9.9, 4.87, 16.29], [4.8, 10.02, 16.36], [5.99, 7.56, 16.38], [7.17, 5.14, 16.38], [3.28, 7.77, 16.35], [4.45, 5.25, 16.27], [5.61, 2.79, 16.36], [2.9, 3.0, 16.34], [3.61, 12.48, 16.35], [6.02, 10.16, 0.85], [3.75, 11.46, 0.86], [6.06, 2.34, 0.91], [3.78, 3.63, 0.87], [12.8, 14.08, 0.88], [8.3, 3.63, 0.88], [8.31, 6.24, 0.89], [6.03, 7.55, 0.88], [1.52, 2.33, 0.88], [10.52, 7.54, 0.93], [10.54, 10.16, 0.87], [8.26, 11.46, 0.85], [3.79, 6.26, 0.84], [1.5, 7.54, 0.87], [7.16, 8.21, 3.14], [4.88, 9.5, 3.14], [9.41, 12.12, 3.14], [7.12, 13.42, 3.15], [2.65, 8.2, 3.14], [11.64, 13.41, 3.14], [9.44, 4.28, 3.15], [7.15, 5.58, 3.15], [4.89, 12.12, 3.14], [0.38, 1.66, 3.14], [11.69, 8.21, 3.15], [9.39, 9.5, 3.15], [4.92, 4.29, 3.15], [2.64, 5.58, 3.16], [8.29, 6.24, 5.43], [6.01, 7.54, 5.41], [10.54, 10.16, 5.42], [8.25, 11.45, 5.42], [3.78, 6.24, 5.44], [1.5, 7.53, 5.4], [12.8, 14.08, 5.41], [8.28, 3.62, 5.41], [6.02, 10.16, 5.43], [3.75, 11.45, 5.41], [1.53, 2.32, 5.42], [10.53, 7.53, 5.42], [6.05, 2.33, 5.42], [3.76, 3.62, 5.42], [9.43, 4.28, 7.7], [7.12, 5.61, 7.72], [11.67, 8.2, 7.68], [9.38, 9.49, 7.67], [4.91, 4.28, 7.67], [2.63, 5.58, 7.72], [2.63, 8.19, 7.68], [11.63, 13.4, 7.64], [7.14, 8.18, 7.72], [4.9, 9.46, 7.71], [4.89, 12.1, 7.7], [0.4, 1.66, 7.7], [9.39, 12.11, 7.68], [7.11, 13.42, 7.67], [12.71, 14.04, 9.85], [8.3, 3.7, 10.06], [1.54, 2.32, 10.01], [10.46, 7.59, 9.92], [8.33, 13.98, 9.85], [3.81, 3.67, 9.94], [3.89, 6.35, 10.01], [1.55, 7.47, 10.05], [8.17, 6.29, 10.02], [6.06, 9.9, 10.02], [3.79, 11.36, 9.94], [10.49, 10.26, 9.84], [8.18, 11.43, 10.08]], "top_of_the_easiest_route_A": [[2.5, 11.25, 20.72], [2.5, 3.48, 20.75], [7.04, 3.48, 20.78], [4.81, 7.43, 20.72], [9.29, 7.38, 20.77], [6.96, 11.34, 20.73], [11.53, 11.27, 20.73], [3.4, 9.28, 18.56], [11.99, 13.38, 18.61], [1.87, 7.05, 18.46], [3.05, 4.6, 18.41], [10.33, 11.2, 18.42], [11.6, 8.72, 18.48], [1.46, 2.29, 18.46], [7.72, 11.38, 18.33], [8.82, 8.96, 18.47], [10.04, 6.39, 18.44], [2.12, 11.88, 18.35], [6.13, 9.22, 18.63], [7.29, 6.72, 18.57], [8.41, 4.15, 18.4], [4.52, 6.76, 18.34], [5.79, 4.34, 18.43], [9.2, 13.72, 18.43], [4.15, 2.09, 18.53], [4.85, 11.59, 18.59], [4.72, 12.71, 20.68], [0.22, 2.16, 20.59], [4.75, 4.82, 20.56], [2.54, 6.05, 20.6], [9.34, 4.8, 20.55], [7.06, 5.98, 20.79], [7.12, 8.63, 20.69], [4.74, 10.0, 20.6], [11.5, 8.68, 20.88], [9.27, 10.03, 20.61], [9.26, 12.56, 20.56], [4.84, 2.19, 20.78], [2.46, 8.65, 20.67], [11.45, 14.01, 20.78], [3.77, 8.85, 0.87], [6.0, 12.78, 0.87], [10.53, 12.76, 0.88], [6.03, 4.95, 0.89], [10.56, 4.93, 0.89], [8.28, 8.87, 0.87], [1.53, 4.95, 0.88], [4.9, 6.9, 3.14], [7.14, 10.82, 3.13], [11.67, 10.82, 3.14], [7.17, 2.98, 3.14], [2.63, 10.81, 3.14], [9.42, 6.9, 3.14], [2.65, 2.98, 3.14], [6.03, 4.94, 5.39], [8.28, 8.86, 5.38], [1.52, 4.93, 5.4], [10.52, 12.78, 5.39], [3.76, 8.86, 5.4], [10.55, 4.93, 5.4], [6.01, 12.78, 5.4], [7.17, 3.0, 7.64], [9.42, 6.87, 7.66], [2.64, 2.99, 7.67], [11.64, 10.8, 7.61], [4.91, 6.91, 7.6], [2.64, 10.81, 7.67], [7.14, 10.84, 7.64], [10.46, 12.8, 9.85], [10.6, 4.88, 9.9], [6.01, 12.86, 9.9], [1.39, 4.8, 9.91], [6.06, 4.96, 9.91], [3.86, 8.9, 9.9], [8.26, 8.86, 9.87], [2.12, 10.24, 12.1], [10.59, 14.28, 12.18], [11.78, 11.9, 12.1], [1.77, 5.56, 12.28], [9.14, 12.1, 12.21], [10.28, 9.52, 12.06], [11.43, 7.02, 12.01], [6.39, 12.2, 12.26], [7.52, 9.86, 12.18], [8.75, 7.29, 12.14], [9.84, 4.86, 12.29], [4.82, 10.03, 12.18], [5.95, 7.53, 12.13], [7.24, 5.06, 12.2], [3.25, 7.74, 12.26], [4.41, 5.28, 12.13], [5.58, 2.85, 12.03], [2.87, 3.05, 12.06], [3.64, 12.49, 12.04], [3.38, 9.35, 14.29], [11.96, 13.44, 14.23], [1.82, 7.09, 14.34], [3.02, 4.56, 14.26], [10.42, 11.14, 14.21], [11.57, 8.69, 14.24], [1.49, 2.31, 14.24], [7.66, 11.37, 14.33], [8.84, 8.91, 14.27], [10.05, 6.47, 14.26], [2.18, 11.8, 14.25], [6.1, 9.12, 14.25], [7.31, 6.67, 14.25], [8.46, 4.14, 14.34], [4.59, 6.84, 14.24], [5.76, 4.38, 14.25], [9.15, 13.7, 14.24], [4.21, 2.1, 14.24], [4.9, 11.61, 14.28], [2.06, 10.22, 16.38], [10.65, 14.29, 16.37], [11.79, 11.88, 16.35], [1.71, 5.48, 16.37], [9.11, 12.1, 16.27], [10.26, 9.59, 16.37], [11.47, 7.13, 16.37], [6.32, 12.28, 16.38], [7.51, 9.78, 16.36], [8.73, 7.34, 16.35], [9.9, 4.87, 16.29], [4.8, 10.02, 16.38], [5.99, 7.55, 16.39], [7.16, 5.12, 16.38], [3.28, 7.77, 16.35], [4.45, 5.24, 16.28], [5.6, 2.79, 16.36], [2.9, 2.99, 16.34], [3.6, 12.48, 16.35], [6.02, 10.17, 0.85], [3.75, 11.46, 0.85], [6.06, 2.34, 0.9], [3.78, 3.63, 0.86], [12.81, 14.08, 0.88], [8.31, 3.63, 0.87], [8.31, 6.25, 0.89], [6.03, 7.56, 0.87], [1.52, 2.33, 0.88], [10.52, 7.54, 0.92], [10.54, 10.17, 0.86], [8.26, 11.47, 0.85], [3.79, 6.26, 0.84], [1.51, 7.55, 0.87], [7.16, 8.22, 3.13], [4.88, 9.5, 3.13], [9.41, 12.13, 3.14], [7.12, 13.42, 3.14], [2.65, 8.21, 3.13], [11.65, 13.42, 3.14], [9.44, 4.29, 3.14], [7.15, 5.59, 3.14], [4.89, 12.13, 3.14], [0.39, 1.66, 3.14], [11.69, 8.21, 3.15], [9.4, 9.51, 3.14], [4.91, 4.29, 3.15], [2.64, 5.59, 3.15], [8.3, 6.25, 5.41], [6.01, 7.54, 5.41], [10.55, 10.17, 5.42], [8.26, 11.47, 5.4], [3.77, 6.25, 5.4], [1.5, 7.55, 5.41], [12.8, 14.08, 5.41], [8.29, 3.63, 5.4], [6.03, 10.17, 5.4], [3.75, 11.46, 5.41], [1.53, 2.34, 5.41], [10.53, 7.54, 5.41], [6.05, 2.34, 5.41], [3.76, 3.63, 5.43], [9.44, 4.27, 7.69], [7.16, 5.59, 7.67], [11.65, 8.2, 7.65], [9.4, 9.52, 7.68], [4.9, 4.33, 7.7], [2.62, 5.58, 7.74], [2.64, 8.18, 7.74], [11.64, 13.38, 7.67], [7.18, 8.22, 7.63], [4.9, 9.51, 7.66], [4.89, 12.13, 7.69], [0.39, 1.67, 7.69], [9.39, 12.12, 7.66], [7.12, 13.45, 7.65], [12.73, 13.94, 9.86], [8.3, 3.68, 10.04], [1.54, 2.3, 10.01], [10.41, 7.61, 9.94], [8.31, 14.02, 9.82], [3.81, 3.78, 9.97], [2.67, 6.8, 10.1], [8.28, 6.22, 10.01], [6.02, 7.52, 9.73], [6.07, 10.18, 10.03], [3.78, 11.38, 9.93], [10.63, 10.34, 9.89], [8.24, 11.45, 10.03]]}, "run_times": ["search for forms and paths on the learned potential PET-MAD (201 atoms): 5,331 s on 16 vCPUs (AMD EPYC).", "r²SCAN relaxations of forms, paths and saddles in our DFT code, 13 runs (201 atoms): 428 to 1,914 s each on 16 vCPUs (AMD EPYC, Intel Xeon).", "search for forms and paths on the learned potential PET-MAD, 7 runs (80 to 201 atoms): 2 to 1,062 s each on 8 vCPUs (AMD EPYC, Intel Xeon).", "r²SCAN single point, with a search for lower electronic states, in our DFT code, 12 runs (201 atoms): 48 to 66 s each on one H200.", "PBEsol stresses of the perfect crystal, for its lattice, in our DFT code (3 atoms): 20 s on 16 vCPUs (AMD EPYC).", "PBEsol single point, with a search for lower electronic states, in our DFT code, 3 runs (201 to 202 atoms): 25 to 33 s each on one H200.", "RPBE stresses of the perfect crystal, for its lattice, in our DFT code (3 atoms): 19 s on 16 vCPUs (AMD EPYC).", "RPBE single point, with a search for lower electronic states, in our DFT code, 3 runs (201 to 202 atoms): 27 to 36 s each on one H200.", "r²SCAN single point, with a search for lower electronic states, in our DFT code, 3 runs (202 to 432 atoms): 54 to 69 s each on one H100.", "r²SCAN relaxations of forms, paths and saddles in our DFT code, 6 runs (80 atoms): 98 to 199 s each on 8 vCPUs (AMD EPYC).", "r²SCAN single point, with a search for lower electronic states, in our DFT code, 10 runs (80 to 81 atoms): 217 to 344 s each on 8 vCPUs (AMD EPYC, Intel Xeon).", "PBEsol single point, with a search for lower electronic states, in our DFT code, 5 runs (80 to 81 atoms): 68 to 170 s each on 8 vCPUs (AMD EPYC).", "RPBE single point, with a search for lower electronic states, in our DFT code, 5 runs (80 to 81 atoms): 96 to 130 s each on 8 vCPUs (AMD EPYC).", "r²SCAN relaxation in our DFT code (80 atoms): 115 s on 8 vCPUs (Intel Xeon).", "rev-vdW-DF2 stresses of the perfect crystal, for its lattice, in our DFT code (3 atoms): 36 s on 16 vCPUs (Intel Xeon).", "rev-vdW-DF2 single point, with a search for lower electronic states, in our DFT code, 2 runs (80 to 81 atoms): 86 to 112 s each on 8 vCPUs (AMD EPYC).", "r²SCAN relaxation in our DFT code (431 atoms): 16 s on one H100.", "PBEsol single point, with a search for lower electronic states, in our DFT code, 2 runs (431 to 432 atoms): 24 to 35 s each on one H100.", "RPBE single point, with a search for lower electronic states, in our DFT code, 2 runs (431 to 432 atoms): 19 to 32 s each on one H100.", "rev-vdW-DF2 single point, with a search for lower electronic states, in our DFT code, 2 runs (431 to 432 atoms): 22 to 34 s each on one H100."]}